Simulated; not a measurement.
{"series": "Wet etching by H₂O₂ with F⁻, as an oxidant, with 3 further water molecules: MH–H with two M′H₃ groups", "what_changes": "the elements M and M′", "about": "These values are gathered from the members' own records, and the series may have further members that aren't given here. A pair of members is compared in the methods that have both. The methods disagree on it if two put it in opposite orders, each by more than any stated margin, and it's otherwise too close to tell if one is within that margin. Signs are counted likewise. A percentage is null where the mean size is within the margin. Agreement between methods doesn't show that they're right.", "quantities": [{"quantity": "the free-energy barrier at 25 °C, in kJ/mol, as the largest rise from the separate reactants, their complex or an intermediate", "methods_and_checks": ["Each cluster is a free molecule, whose name gives the bond that breaks after a dash, or as atoms 1 and 2 of its SMILES, and one step's rate isn't a film's etch rate. The functionals' values are def2-TZVPD single points by PySCF 2.15.1, in SMD water unless another continuum is named, on B3LYP-D4's structures, which a learned potential proposed, and with B3LYP-D4's vibrations. Any CCSD(T) is Psi4 1.11's DLPNO, with MP2's correction to the basis limit and ωB97M-V's solvation. The separate reactants are the cluster alone, and the etchant with its waters, each at 1 mol/L but for water, which is pure. Every method's barrier is along the path whose top is the lowest found by ωB97M-V, though it may start from a minimum beside that path, and every method's highest free energy is on that same path, which needn't be the lowest by the other methods. These calculations missed their check against measurements. ωB97M-V's barriers are 13 kJ/mol (17%) off on average for molecules in water, and order 49 of 53 clearly different pairs rightly, but its differences are about as far off as the measured ones are large. Against films' etch rates it's 27 kJ/mol (30%) off for Si, Ge and their compounds, and 44 (54%) too low for metals' oxides. It orders only 24 of 35 clear pairs of films rightly, and wrongly makes nitride faster than silica in dilute HF, and Ge slower than Si in H₂O₂.", "In our oxidations by peroxides, ωB97M-V is on average 14 kJ/mol (about 12% of the barrier) above CCSD(T) at 100 highest saddles whose O–O is over 1.7 Å, by up to 49, but on average level with it at 292 shorter ones. So a barrier with a long O–O is probably too high, and its choice between two mechanisms with unlike O–O lengths is unreliable.", "The products' complex is the lowest oxidised form that was found, which may lie further steps beyond the last saddle.", "The etchant's parts start together, and the cost of bringing them together from a dilute bath is left out."], "members": [{"member": "SiH(SiH₃)₂–H", "note": "Oxidation in several steps. Its zero leaves out the coming together of F⁻ and H₂O₂ from a dilute bath, whose free energy is −6 kJ/mol by ωB97M-V at 1 mol/L, from three waters round each.", "ωB97M-V": 142.3, "PBE0-D3(BJ)": 124.2, "r²SCAN-D4": 93.0, "LC-ωPBE-D3(BJ)": 168.7, "CCSD(T)": 138.8, "ωB97M-V in C-PCM": 137.8}, {"member": "SiH(GeH₃)₂–H", "note": "Oxidation in several steps. Its zero leaves out the coming together of F⁻ and H₂O₂ from a dilute bath, whose free energy is −6 kJ/mol by ωB97M-V at 1 mol/L, from three waters round each.", "ωB97M-V": 148.9, "PBE0-D3(BJ)": 127.9, "r²SCAN-D4": 92.1, "LC-ωPBE-D3(BJ)": 174.1, "ωB97M-V in C-PCM": 135.1}, {"member": "GeH(SiH₃)₂–H", "note": "Oxidation in one step. Its zero leaves out the coming together of F⁻ and H₂O₂ from a dilute bath, whose free energy is −6 kJ/mol by ωB97M-V at 1 mol/L, from three waters round each. Its record lists a doubt.", "ωB97M-V": 179.1, "PBE0-D3(BJ)": 145.8, "r²SCAN-D4": 104.3, "LC-ωPBE-D3(BJ)": 207.1, "ωB97M-V in C-PCM": 179.4}, {"member": "GeH(GeH₃)₂–H", "note": "Oxidation in one step. Its zero leaves out the coming together of F⁻ and H₂O₂ from a dilute bath, whose free energy is −6 kJ/mol by ωB97M-V at 1 mol/L, from three waters round each. Its record lists a doubt.", "ωB97M-V": 178.0, "PBE0-D3(BJ)": 143.7, "r²SCAN-D4": 103.6, "LC-ωPBE-D3(BJ)": 204.2, "ωB97M-V in C-PCM": 180.6}], "agreement": {"margin": 4.0, "all methods": {"on_each_member's_sign": {"agree": 4, "disagree": 0}, "on_each_pair's_order": {"agree": 4, "disagree": 0, "too_close_to_tell": 2}}, "PBE0-D3(BJ) against ωB97M-V": {"on_each_member's_sign": {"agree": 4, "disagree": 0}, "on_each_pair's_order": {"agree": 4, "disagree": 0, "too_close_to_tell": 2}, "mean_difference": -26.7, "mean_absolute_difference_as_percent_of_the_mean_size": 16.5, "mean_absolute_difference_in_changes_between_members_as_percent_of_their_mean_size": 43.7}, "r²SCAN-D4 against ωB97M-V": {"on_each_member's_sign": {"agree": 4, "disagree": 0}, "on_each_pair's_order": {"agree": 4, "disagree": 0, "too_close_to_tell": 2}, "mean_difference": -63.8, "mean_absolute_difference_as_percent_of_the_mean_size": 39.4, "mean_absolute_difference_in_changes_between_members_as_percent_of_their_mean_size": 67.5}, "LC-ωPBE-D3(BJ) against ωB97M-V": {"on_each_member's_sign": {"agree": 4, "disagree": 0}, "on_each_pair's_order": {"agree": 5, "disagree": 0, "too_close_to_tell": 1}, "mean_difference": 26.4, "mean_absolute_difference_as_percent_of_the_mean_size": 16.3, "mean_absolute_difference_in_changes_between_members_as_percent_of_their_mean_size": 6.2}, "ωB97M-V in C-PCM against ωB97M-V": {"on_each_member's_sign": {"agree": 4, "disagree": 0}, "on_each_pair's_order": {"agree": 4, "disagree": 0, "too_close_to_tell": 2}, "mean_difference": -3.85, "mean_absolute_difference_as_percent_of_the_mean_size": 3.3, "mean_absolute_difference_in_changes_between_members_as_percent_of_their_mean_size": 38.7}}}, {"quantity": "the path's highest free energy above the separate reactants at 25 °C, in kJ/mol", "methods_and_checks": ["Each cluster is a free molecule, whose name gives the bond that breaks after a dash, or as atoms 1 and 2 of its SMILES, and one step's rate isn't a film's etch rate. The functionals' values are def2-TZVPD single points by PySCF 2.15.1, in SMD water unless another continuum is named, on B3LYP-D4's structures, which a learned potential proposed, and with B3LYP-D4's vibrations. Any CCSD(T) is Psi4 1.11's DLPNO, with MP2's correction to the basis limit and ωB97M-V's solvation. The separate reactants are the cluster alone, and the etchant with its waters, each at 1 mol/L but for water, which is pure. Every method's barrier is along the path whose top is the lowest found by ωB97M-V, though it may start from a minimum beside that path, and every method's highest free energy is on that same path, which needn't be the lowest by the other methods. These calculations missed their check against measurements. ωB97M-V's barriers are 13 kJ/mol (17%) off on average for molecules in water, and order 49 of 53 clearly different pairs rightly, but its differences are about as far off as the measured ones are large. Against films' etch rates it's 27 kJ/mol (30%) off for Si, Ge and their compounds, and 44 (54%) too low for metals' oxides. It orders only 24 of 35 clear pairs of films rightly, and wrongly makes nitride faster than silica in dilute HF, and Ge slower than Si in H₂O₂.", "In our oxidations by peroxides, ωB97M-V is on average 14 kJ/mol (about 12% of the barrier) above CCSD(T) at 100 highest saddles whose O–O is over 1.7 Å, by up to 49, but on average level with it at 292 shorter ones. So a barrier with a long O–O is probably too high, and its choice between two mechanisms with unlike O–O lengths is unreliable.", "The products' complex is the lowest oxidised form that was found, which may lie further steps beyond the last saddle.", "The etchant's parts start together, and the cost of bringing them together from a dilute bath is left out."], "members": [{"member": "SiH(SiH₃)₂–H", "ωB97M-V": 142.3, "PBE0-D3(BJ)": 124.2, "r²SCAN-D4": 93.0, "LC-ωPBE-D3(BJ)": 168.7, "CCSD(T)": 138.8, "ωB97M-V in C-PCM": 137.8}, {"member": "SiH(GeH₃)₂–H", "ωB97M-V": 148.9, "PBE0-D3(BJ)": 127.9, "r²SCAN-D4": 92.1, "LC-ωPBE-D3(BJ)": 174.1, "ωB97M-V in C-PCM": 135.1}, {"member": "GeH(SiH₃)₂–H", "ωB97M-V": 179.1, "PBE0-D3(BJ)": 145.8, "r²SCAN-D4": 104.3, "LC-ωPBE-D3(BJ)": 207.1, "ωB97M-V in C-PCM": 179.4}, {"member": "GeH(GeH₃)₂–H", "ωB97M-V": 178.0, "PBE0-D3(BJ)": 143.7, "r²SCAN-D4": 103.6, "LC-ωPBE-D3(BJ)": 204.2, "ωB97M-V in C-PCM": 180.6}], "agreement": {"margin": 4.0, "all methods": {"on_each_member's_sign": {"agree": 4, "disagree": 0}, "on_each_pair's_order": {"agree": 4, "disagree": 0, "too_close_to_tell": 2}}, "PBE0-D3(BJ) against ωB97M-V": {"on_each_member's_sign": {"agree": 4, "disagree": 0}, "on_each_pair's_order": {"agree": 4, "disagree": 0, "too_close_to_tell": 2}, "mean_difference": -26.7, "mean_absolute_difference_as_percent_of_the_mean_size": 16.5, "mean_absolute_difference_in_changes_between_members_as_percent_of_their_mean_size": 43.7}, "r²SCAN-D4 against ωB97M-V": {"on_each_member's_sign": {"agree": 4, "disagree": 0}, "on_each_pair's_order": {"agree": 4, "disagree": 0, "too_close_to_tell": 2}, "mean_difference": -63.8, "mean_absolute_difference_as_percent_of_the_mean_size": 39.4, "mean_absolute_difference_in_changes_between_members_as_percent_of_their_mean_size": 67.5}, "LC-ωPBE-D3(BJ) against ωB97M-V": {"on_each_member's_sign": {"agree": 4, "disagree": 0}, "on_each_pair's_order": {"agree": 5, "disagree": 0, "too_close_to_tell": 1}, "mean_difference": 26.4, "mean_absolute_difference_as_percent_of_the_mean_size": 16.3, "mean_absolute_difference_in_changes_between_members_as_percent_of_their_mean_size": 6.2}, "ωB97M-V in C-PCM against ωB97M-V": {"on_each_member's_sign": {"agree": 4, "disagree": 0}, "on_each_pair's_order": {"agree": 4, "disagree": 0, "too_close_to_tell": 2}, "mean_difference": -3.85, "mean_absolute_difference_as_percent_of_the_mean_size": 3.3, "mean_absolute_difference_in_changes_between_members_as_percent_of_their_mean_size": 38.7}}}]}